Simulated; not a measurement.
{"material": "Fd-3m MgAl₂O₄(100) on Fm-3m SrO(100)", "family": "junctions of semiconductors and insulators", "design": {"substrate": "SrO", "film": "MgAl2O4", "fit": 1}, "method": "One abrupt interface between two stoichiometric slabs in vacuum, at 0 K, with the film strained to the substrate. Indices are on the axes of each space group's standard setting. Each crystal was relaxed beforehand in r²SCAN+rVV10 in VASP. The learned potential PET-MAD ranked its faces and endings, and with D3 chose the arrangement, and but for magnetic metals and some other magnets set the film's thinning and inner displacements and each slab's far face, which DFT holds as they are. r²SCAN+rVV10 in our DFT code (PAW, 480 eV, dipole correction) relaxed up to 6 Å on each side of the interface, and the same atoms of each slab alone, for up to three pairs of endings. The values are those of the pair with the highest work of separation less the cost of its two cuts, which is the potential's less what the bare slabs gain in DFT. A further search with PET-MAD and D3 then tried MgAl₂O₄(100) ending in a chessboard of its tetrahedral cations, which needs a doubled cell. Its best pair of endings was relaxed in the same way, with its next if that was within 0.5 J/m², unless the potential put them over 1.5 J/m² behind the first search's best. They're ranked against single points of the first search's leading pair on that build, whose relaxed bare substrate they use where they share it. In that ranking the cuts' costs are from the bare slabs' DFT energies, with the potential's allowance for one face of a slab having relaxed more than the other. Any lead of under 0.4 J/m² then counts as a tie. Band edges are those of the unstrained bulk crystals in HSE06, plus any spin–orbit shift, lined up by the atoms' potentials in each slab's middle, and followed to the interface along any field there. The spin–orbit shifts of SrO are from r²SCAN in VASP.", "check_against_measurements": {"summary": "The valence offsets were compared with published measurements on 103 pairs, whatever face was measured, and the conduction offsets on 40, many of them derived from measured gaps. They were 0.91 and 0.93 eV off (root mean square). Half of the valence offsets were within 0.38 eV, but 19 missed by over 1 eV, and the worst by 3.9 eV. Sorted afterwards, those with a face that is said to be made neutral by a partly filled plane, or with a warning of a field, did no better than predicting no change, and those with a gap of over 6 eV were about 1.2 eV off. The work and the dipole are unchecked. About a fifth of the library was added after this comparison: most of its magnets, ordered alloys and semimetals, every crystal of over 24 atoms, and those with Pr, Nd or a noble gas.", "properties": {"valence offset": {"bar": "missed, with a mean error in a change of 0.92 eV, against a bar of 0.35 and 1.76 for predicting no change", "least_change_taken_as_resolved": "0.95 eV"}, "conduction offset": {"bar": "missed, with a mean error in a change of 0.70 eV, against a bar of 0.35 and 1.42 for predicting no change", "least_change_taken_as_resolved": "0.95 eV"}}}, "known_limit": "Our DFT code often warns that a k-mesh, which is shifted off Γ, lacks the crystal's symmetry. For 107 bulk crystals with that warning, the HSE06 gaps were within 0.1 eV of VASP's. Its effect on the slabs is untested.", "warnings": ["Nothing tests how far the two crystals would react in time, or whether this interface could be grown. Other faces, endings or oxygen contents can give very different values."], "caution": "Some of these results are doubtful; see the notes after them.", "substrate": {"formula": "SrO", "space_group": "Fm-3m", "lattice_lengths_A": [5.149, 5.149, 5.149], "face": "(100)", "cells_in_the_ending": 1, "outer_planes_before_relaxing": "SrO, SrO at 2.6 Å", "on_the_relaxed_bare_face": "each element's outermost atom lies at a depth of 0.0 Å for Sr and 0.1 Å for O", "hse06_gap_eV": 4.77, "r2scan_rvv10_gap_without_spin_orbit_coupling_eV": 3.75, "spin_orbit_coupling_included": true, "bare_ionisation_energy_eV": 4.79, "bare_electron_affinity_eV": 0.01}, "film": {"formula": "MgAl2O4", "space_group": "Fd-3m", "lattice_lengths_A": [8.062, 8.062, 8.062], "face": "(100)", "cells_in_the_ending": 2, "outer_planes_before_relaxing": "Mg, Al₄O₈ at 1.0 Å, Mg₂ at 2.0 Å, Al₄O₈ at 3.0 Å", "on_the_relaxed_bare_face": "each element's outermost atom lies at a depth of 0.0 Å for Mg, 0.2 Å for O and 0.5 Å for Al", "note": "The lattice lengths are the unstrained crystal's, and the bare levels the strained film's.", "hse06_gap_eV": 7.27, "r2scan_rvv10_gap_without_spin_orbit_coupling_eV": 6.23, "spin_orbit_coupling_included": false, "bare_ionisation_energy_eV": null, "bare_electron_affinity_eV": null}, "fit": "2 cells of MgAl₂O₄(100) on 5 of SrO(100), with [010] along [01-3], in 66.3 Å² and 196 atoms; the film is strained by +1.0% and +1.0% in the plane and −1.0% along its normal", "values": {"valence_offset_eV": -1.14, "conduction_offset_eV": 1.35, "work_of_separation_J_per_m2": null, "shortest_distance_across_A": 1.94, "interface_dipole_eV": null, "alignment": "straddling (type I), with the lower conduction edge in SrO and the higher valence edge in SrO"}, "standard_errors": {}, "definitions": {"valence_offset_eV": "The film's valence edge less the substrate's.", "conduction_offset_eV": "The film's conduction edge less the substrate's.", "work_of_separation_J_per_m2": "The energy to part the interface into two relaxed slabs, with the film still strained.", "shortest_distance_across_A": "The shortest distance between an atom of the substrate and one of the film.", "interface_dipole_eV": "How far joining raises the film's levels against the substrate's, from where a common vacuum level puts them."}, "search": ["SrO ends, before relaxing and in one cell of its face, in SrO, SrO at 2.6 Å", "MgAl₂O₄(100) is made neutral by a partly filled outer plane, and ends, before relaxing and in 2 cells of its face, in Mg, Al₄O₈ at 1.0 Å, Mg₂ at 2.0 Å, Al₄O₈ at 3.0 Å"], "other_endings": null, "bonding": "shortest distance across 1.94 Å (Al–O, the film's atom first); contacts within 1.17 times their covalent radii and 0.7 Å of both atoms' shortest: Al–O 3.0 per nm² at 1.94 Å, Mg–O 1.5 per nm² at 1.94 Å, O–Sr 9.1 per nm² at 2.47–3.04 Å, Al–Sr 3.0 per nm² at 3.04–3.05 Å", "structure": {"cell_A": [[3.641, 7.282, 0.0], [-7.282, 3.641, 0.0], [0.0, 0.0, 48.0]], "symbols": "Sr O Sr O Sr O Sr O Sr O Sr O Sr O Sr O Sr O Sr O Sr O Sr O Sr O Sr O Sr O Sr O Sr O Sr O Sr O Sr O Sr O Sr O Sr O Sr O Sr O Sr O Sr O Sr O Sr O Sr O Sr O Sr O Sr O Sr O Sr O Mg O O O O Al Al Al Al O O O O Mg Mg O O O O Al Al Al Al O O O O Mg Mg O O O O Al Al Al Al O O O O Mg Mg O O O O Al Al Al Al O O O O Mg Mg O O O O Al Al Al Al O O O O Mg Mg O O O O Al Al Al Al O O O O Mg Mg O O O O Al Al Al Al O O O O Mg Mg O O O O Al Al Al Al O O O O Mg Mg O O O O Al Al Al Al O O O O Mg", "substrate_atoms": 70, "positions_from_the_learned_potential_A": [[-3.64, 3.64, 6.86], [-1.82, 5.46, 6.94], [-1.82, 5.46, 9.41], [-3.64, 3.64, 9.42], [-3.64, 3.64, 12.0], [-1.82, 5.46, 12.0], [-1.82, 5.46, 14.57], [-3.64, 3.64, 14.57], [-3.64, 3.64, 17.14], [-1.82, 5.46, 17.14], [-1.77, 5.41, 19.7], [-3.64, 3.59, 19.75], [-3.63, 3.74, 22.23], [-1.75, 5.32, 22.07], [-3.64, 7.28, 6.86], [-1.82, 9.1, 6.94], [-1.82, 9.1, 9.41], [-3.64, 7.28, 9.42], [-3.64, 7.28, 12.0], [-1.82, 9.1, 12.0], [-1.82, 9.1, 14.57], [-3.64, 7.28, 14.57], [-3.64, 7.28, 17.14], [-1.82, 9.1, 17.14], [-1.82, 9.11, 19.73], [-3.63, 7.34, 19.75], [-3.61, 7.23, 22.24], [-1.85, 9.21, 22.34], [3.64, 7.28, 6.86], [-5.46, 5.46, 6.94], [-5.46, 5.46, 9.41], [-0.0, 0.0, 9.42], [0.0, 0.0, 12.0], [-5.46, 5.46, 12.0], [-5.46, 5.46, 14.57], [0.0, 0.0, 14.57], [0.0, 0.0, 17.14], [-5.46, 5.46, 17.14], [-5.49, 5.52, 19.69], [3.58, 7.27, 19.71], [-0.01, 0.16, 22.21], [-5.47, 5.56, 22.07], [-0.0, 3.64, 6.86], [1.82, 5.46, 6.94], [1.82, 5.46, 9.41], [-0.0, 3.64, 9.42], [-0.0, 3.64, 12.0], [1.82, 5.46, 12.0], [1.82, 5.46, 14.57], [-0.0, 3.64, 14.57], [-0.0, 3.64, 17.14], [1.82, 5.46, 17.14], [1.79, 5.43, 19.76], [0.0, 3.63, 19.6], [0.03, 3.59, 22.99], [2.03, 5.46, 22.7], [-0.0, 7.28, 6.86], [-1.82, 1.82, 6.94], [-1.82, 1.82, 9.41], [-0.0, 7.28, 9.42], [-0.0, 7.28, 12.0], [-1.82, 1.82, 12.0], [-1.82, 1.82, 14.57], [-0.0, 7.28, 14.57], [-0.0, 7.28, 17.14], [-1.82, 1.82, 17.14], [-1.81, 1.84, 19.71], [0.05, 7.29, 19.78], [-0.08, 7.12, 22.36], [-1.99, 1.61, 22.76], [-0.55, 5.25, 41.14], [-3.44, 8.38, 40.91], [-3.75, 2.21, 40.91], [-1.48, 3.16, 40.94], [1.46, 4.13, 40.94], [-3.18, 3.92, 40.67], [-4.13, 6.72, 40.68], [2.36, 5.77, 40.67], [-2.2, 1.3, 40.68], [0.66, 6.73, 40.77], [-2.4, 5.72, 40.77], [-4.75, 4.97, 40.71], [2.98, 7.55, 40.71], [-1.77, 8.93, 40.04], [0.13, 3.22, 39.85], [-4.01, 6.51, 38.84], [2.25, 5.93, 38.83], [1.47, 8.34, 38.84], [-3.19, 4.12, 38.83], [-2.24, 5.79, 38.8], [-4.96, 4.8, 38.83], [-0.38, 0.26, 38.83], [0.5, 6.7, 38.8], [-5.9, 3.12, 38.74], [-1.27, 7.43, 38.74], [-0.45, 4.98, 38.86], [0.58, 1.88, 38.66], [-4.5, 8.04, 37.78], [-2.69, 2.58, 37.78], [0.34, 6.58, 36.93], [-0.23, 0.3, 36.9], [-5.11, 4.75, 36.9], [-2.04, 5.78, 36.93], [0.52, 2.06, 36.8], [-0.4, 4.81, 36.84], [-1.31, 7.56, 36.83], [-5.86, 2.99, 36.83], [-2.97, 8.51, 36.71], [1.25, 3.86, 36.73], [-1.14, 3.06, 36.73], [-0.56, 9.31, 36.71], [1.88, 7.09, 35.83], [-3.58, 5.27, 35.83], [-0.35, 4.66, 34.93], [-1.36, 7.71, 34.93], [-2.17, 10.12, 34.93], [0.46, 2.24, 34.93], [1.42, 3.91, 34.83], [-1.31, 3.0, 34.83], [-4.04, 2.09, 34.83], [-3.13, 8.46, 34.83], [-2.27, 1.33, 34.74], [2.38, 5.57, 34.74], [-4.09, 6.8, 34.74], [-3.08, 3.75, 34.74], [-0.85, 6.18, 33.83], [-6.32, 4.36, 33.83], [-3.29, 8.41, 32.93], [-3.88, 2.14, 32.93], [-1.47, 2.95, 32.93], [1.58, 3.96, 32.93], [-3.13, 3.91, 32.84], [-4.04, 6.64, 32.84], [2.33, 5.73, 32.84], [-2.22, 1.18, 32.84], [0.67, 6.69, 32.74], [-2.38, 5.68, 32.74], [-4.79, 4.87, 32.74], [3.09, 7.5, 32.74], [-1.76, 8.91, 31.84], [0.06, 3.45, 31.84], [-3.99, 6.48, 30.94], [2.28, 5.89, 30.94], [1.47, 8.3, 30.94], [-3.18, 4.07, 30.94], [-2.22, 5.73, 30.84], [-4.95, 4.82, 30.84], [-0.4, 0.27, 30.84], [0.51, 6.64, 30.84], [-5.91, 3.16, 30.75], [-1.26, 7.39, 30.75], [-0.45, 4.98, 30.75], [0.56, 1.93, 30.75], [-4.49, 8.0, 29.85], [-2.67, 2.54, 29.85], [0.36, 6.6, 28.94], [-0.24, 0.31, 28.93], [-5.12, 4.75, 28.95], [-2.05, 5.79, 28.96], [0.51, 2.1, 28.87], [-0.39, 4.83, 28.86], [-1.31, 7.55, 28.85], [-5.87, 2.99, 28.84], [-2.98, 8.53, 28.74], [1.25, 3.87, 28.77], [-1.14, 3.05, 28.78], [-0.57, 9.3, 28.75], [1.88, 7.07, 27.8], [-3.58, 5.27, 27.95], [-0.36, 4.69, 26.97], [-1.36, 7.7, 26.93], [-2.17, 10.09, 26.85], [0.47, 2.26, 26.98], [1.38, 3.95, 26.86], [-1.27, 2.97, 26.88], [-3.99, 2.02, 26.87], [-3.18, 8.47, 26.86], [-2.22, 1.33, 26.71], [2.37, 5.55, 26.7], [-4.13, 6.8, 26.92], [-3.06, 3.7, 26.96], [-0.82, 6.2, 25.79], [-6.38, 4.42, 25.85], [-3.35, 8.24, 24.87], [-3.81, 2.23, 24.92], [-1.46, 3.05, 25.0], [1.58, 3.84, 24.96], [-3.08, 3.99, 25.2], [-4.11, 6.49, 25.16], [2.21, 5.68, 24.62], [-2.1, 1.26, 24.65], [0.69, 6.8, 24.7], [-2.49, 5.67, 24.91], [-4.72, 4.76, 24.86], [3.19, 7.35, 24.64], [-1.97, 9.41, 24.27]], "relaxed_positions_A": [[-3.64, 3.64, 6.86], [-1.82, 5.46, 6.94], [-1.82, 5.46, 9.41], [-3.64, 3.64, 9.42], [-3.64, 3.64, 12.0], [-1.82, 5.46, 12.0], [-1.82, 5.46, 14.57], [-3.64, 3.64, 14.57], [-3.64, 3.64, 17.14], [-1.82, 5.46, 17.14], [-1.77, 5.41, 19.69], [-3.64, 3.6, 19.74], [-3.63, 3.74, 22.22], [-1.75, 5.33, 22.05], [-3.64, 7.28, 6.86], [-1.82, 9.1, 6.94], [-1.82, 9.1, 9.41], [-3.64, 7.28, 9.42], [-3.64, 7.28, 12.0], [-1.82, 9.1, 12.0], [-1.82, 9.1, 14.57], [-3.64, 7.28, 14.57], [-3.64, 7.28, 17.14], [-1.82, 9.1, 17.14], [-1.82, 9.11, 19.73], [-3.63, 7.34, 19.74], [-3.62, 7.23, 22.23], [-1.85, 9.2, 22.33], [3.64, 7.28, 6.86], [-5.46, 5.46, 6.94], [-5.46, 5.46, 9.41], [-0.0, 0.0, 9.42], [0.0, 0.0, 12.0], [-5.46, 5.46, 12.0], [-5.46, 5.46, 14.57], [0.0, 0.0, 14.57], [0.0, 0.0, 17.14], [-5.46, 5.46, 17.14], [-5.49, 5.52, 19.68], [3.58, 7.27, 19.71], [-0.01, 0.17, 22.21], [-5.48, 5.56, 22.06], [-0.0, 3.64, 6.86], [1.82, 5.46, 6.94], [1.82, 5.46, 9.41], [-0.0, 3.64, 9.42], [0.0, 3.64, 12.0], [1.82, 5.46, 12.0], [1.82, 5.46, 14.57], [0.0, 3.64, 14.57], [0.0, 3.64, 17.14], [1.82, 5.46, 17.14], [1.79, 5.43, 19.76], [-0.0, 3.63, 19.59], [0.03, 3.6, 23.01], [2.04, 5.47, 22.7], [-0.0, 7.28, 6.86], [-1.82, 1.82, 6.94], [-1.82, 1.82, 9.41], [-0.0, 7.28, 9.42], [0.0, 7.28, 12.0], [-1.82, 1.82, 12.0], [-1.82, 1.82, 14.57], [0.0, 7.28, 14.57], [0.0, 7.28, 17.14], [-1.82, 1.82, 17.14], [-1.81, 1.84, 19.71], [0.05, 7.29, 19.77], [-0.08, 7.12, 22.36], [-1.99, 1.62, 22.75], [-0.55, 5.25, 41.16], [-3.44, 8.38, 40.93], [-3.75, 2.21, 40.93], [-1.48, 3.16, 40.96], [1.46, 4.13, 40.96], [-3.18, 3.92, 40.69], [-4.13, 6.72, 40.7], [2.36, 5.77, 40.69], [-2.2, 1.3, 40.7], [0.66, 6.73, 40.79], [-2.4, 5.71, 40.79], [-4.75, 4.97, 40.73], [2.98, 7.54, 40.73], [-1.77, 8.93, 40.06], [0.13, 3.22, 39.87], [-4.01, 6.51, 38.86], [2.25, 5.93, 38.85], [1.47, 8.34, 38.86], [-3.19, 4.12, 38.85], [-2.24, 5.78, 38.82], [-4.97, 4.8, 38.85], [-0.38, 0.26, 38.85], [0.49, 6.7, 38.82], [-5.9, 3.12, 38.76], [-1.27, 7.43, 38.76], [-0.45, 4.98, 38.88], [0.58, 1.88, 38.68], [-4.5, 8.04, 37.8], [-2.7, 2.58, 37.8], [0.34, 6.57, 36.95], [-0.23, 0.3, 36.92], [-5.11, 4.75, 36.92], [-2.04, 5.78, 36.95], [0.52, 2.06, 36.82], [-0.4, 4.81, 36.86], [-1.32, 7.56, 36.85], [-5.86, 2.99, 36.85], [-2.97, 8.51, 36.73], [1.25, 3.86, 36.75], [-1.14, 3.06, 36.75], [-0.56, 9.31, 36.73], [1.88, 7.09, 35.85], [-3.59, 5.27, 35.85], [-0.35, 4.66, 34.95], [-1.36, 7.7, 34.95], [-2.17, 10.12, 34.95], [0.46, 2.24, 34.95], [1.42, 3.91, 34.85], [-1.31, 3.0, 34.85], [-4.04, 2.09, 34.85], [-3.13, 8.46, 34.85], [-2.27, 1.33, 34.76], [2.38, 5.57, 34.76], [-4.09, 6.79, 34.76], [-3.08, 3.75, 34.76], [-0.85, 6.18, 33.85], [-6.32, 4.36, 33.85], [-3.29, 8.41, 32.95], [-3.88, 2.14, 32.95], [-1.47, 2.95, 32.95], [1.58, 3.96, 32.95], [-3.13, 3.91, 32.86], [-4.04, 6.64, 32.86], [2.33, 5.73, 32.86], [-2.22, 1.18, 32.86], [0.67, 6.69, 32.76], [-2.38, 5.68, 32.76], [-4.79, 4.87, 32.76], [3.08, 7.5, 32.76], [-1.76, 8.91, 31.86], [0.06, 3.45, 31.86], [-3.99, 6.48, 30.96], [2.28, 5.88, 30.96], [1.47, 8.3, 30.96], [-3.18, 4.06, 30.96], [-2.22, 5.73, 30.86], [-4.95, 4.82, 30.86], [-0.4, 0.27, 30.86], [0.51, 6.64, 30.86], [-5.91, 3.15, 30.77], [-1.26, 7.39, 30.77], [-0.45, 4.97, 30.77], [0.56, 1.93, 30.77], [-4.5, 8.0, 29.87], [-2.68, 2.54, 29.87], [0.36, 6.6, 28.96], [-0.24, 0.31, 28.94], [-5.12, 4.75, 28.97], [-2.05, 5.79, 28.98], [0.51, 2.09, 28.88], [-0.39, 4.83, 28.87], [-1.31, 7.55, 28.86], [-5.87, 2.99, 28.85], [-2.98, 8.53, 28.76], [1.26, 3.87, 28.78], [-1.14, 3.05, 28.79], [-0.57, 9.3, 28.76], [1.88, 7.07, 27.81], [-3.58, 5.27, 27.96], [-0.36, 4.69, 26.97], [-1.36, 7.7, 26.94], [-2.17, 10.09, 26.87], [0.47, 2.26, 26.99], [1.38, 3.95, 26.86], [-1.27, 2.97, 26.89], [-3.99, 2.02, 26.88], [-3.17, 8.46, 26.87], [-2.22, 1.33, 26.72], [2.37, 5.55, 26.7], [-4.13, 6.8, 26.92], [-3.06, 3.7, 26.96], [-0.83, 6.2, 25.79], [-6.38, 4.42, 25.86], [-3.34, 8.25, 24.88], [-3.82, 2.23, 24.93], [-1.46, 3.05, 25.0], [1.58, 3.84, 24.96], [-3.08, 3.99, 25.2], [-4.11, 6.49, 25.16], [2.21, 5.68, 24.62], [-2.1, 1.25, 24.66], [0.69, 6.8, 24.7], [-2.49, 5.67, 24.9], [-4.73, 4.76, 24.86], [3.19, 7.35, 24.64], [-1.97, 9.41, 24.25]], "largest_force_eV_per_A": 0.016}, "notes_on_the_results": {"warnings": ["MgAl₂O₄'s bare levels, and so the dipole, are those of its partly filled plane, and may be far from a real surface's. So may the line-up, where the crystals hardly bond.", "Alone, the slab of MgAl₂O₄ has rearranged, moving an atom of Mg by 1.2 Å, much as in the joined cell. Its bare levels are that slab's, and the work is measured against it.", "The comparison with measurements was made on an earlier build than this pair's runs, and wasn't repeated on theirs."], "why_null": "Values of other_endings, bare_ionisation_energy_eV, bare_electron_affinity_eV, work_of_separation_J_per_m2 and interface_dipole_eV that aren't known to be sound are left out."}, "run_times": ["structure search with the learned potential PET-MAD and D3 (196 atoms): 597 s on 16 vCPUs (AMD EPYC).", "r²SCAN+rVV10 potentials and edges of a bulk crystal in our DFT code, 2 runs (2 to 14 atoms): 4 to 6 s each on 16 vCPUs (AMD EPYC, Intel Xeon).", "HSE06 band edges of a bulk crystal in our DFT code, 2 runs (2 to 14 atoms): 6 to 11 s each on 16 vCPUs (Intel Xeon).", "r²SCAN+rVV10 relaxation of a slab in our DFT code, 3 runs (70 to 196 atoms): 30 to 161 s each on 16 vCPUs (AMD EPYC).", "r²SCAN+rVV10 single point of a slab in our DFT code, 3 runs (70 to 196 atoms): 36 to 290 s each on 16 vCPUs (AMD EPYC).", "structure search with the learned potential PET-MAD and D3 (196 atoms): 719 s on 16 vCPUs (AMD EPYC).", "r²SCAN+rVV10 single point of a slab in our DFT code, 3 runs (126 to 196 atoms): 102 to 269 s each on 16 vCPUs (Intel Xeon).", "r²SCAN+rVV10 single point of a slab in our DFT code, 2 runs (70 to 126 atoms): 118 to 363 s each on 8 vCPUs (Intel Xeon).", "potentials and band edges of a bulk crystal in our DFT code, in r²SCAN+rVV10, 2 runs (2 to 14 atoms): 6 to 9 s each on 16 vCPUs (AMD EPYC, Intel Xeon).", "r²SCAN+rVV10 relaxation of a slab in our DFT code (196 atoms): 132 s on 16 vCPUs (Intel Xeon).", "r²SCAN+rVV10 relaxation of a slab in our DFT code (126 atoms): 70 s on 8 vCPUs (Intel Xeon).", "energies of bare slabs, with their faces cut and relaxed, in the learned potential PET-MAD with D3 (126 atoms): 113 s on 4 vCPUs (AMD EPYC).", "HSE06 band edges of SrO, at listed points and over the zone, in our DFT code (2 atoms): 7 s on 16 vCPUs (Intel Xeon).", "HSE06 band edges of MgAl₂O₄, at listed points and over the zone, in our DFT code (14 atoms): 17 s on 16 vCPUs (AMD EPYC)."]}